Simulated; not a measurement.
{"property": "energy of slip along a plane", "host": "RuAl", "host_structure": "B2", "slip": "slip by 1/2[1 1 -1] on (1 1 2)", "series": ["The slip by 1/2[1 1 -1] on (1 1 2) in B2 crystals", "Slip in B2 RuAl"], "definition": "It's the generalised stacking-fault energy: the excess over the perfect crystal, for each unit of area, as the crystal above a plane slips on that below. Its highest value is the unstable fault energy, and isn't a dislocation's Peierls barrier. On the straight path the atoms and the cell relax only along the normal. No atom relaxes along the vector, and the plane keeps its smallest cell, so a lower route may exist.", "method": "r²SCAN, with plane waves and PAW, in a leaning periodic cell of 36 atoms with no vacuum, and one slip plane in its 22 Å. The learned potential PET-MAD mapped 99 shifts, up to 0.9 Å to either side of the straight path. It found no route over 4% lower, and r²SCAN's top fell by under 2% when it was shaken and freed sideways. The plane waves faded out smoothly about a cutoff of 450 eV, with Gaussian smearing of 0.2 eV, and energies are taken to zero width. It was relaxed on 8×7×2 k-points, and its energy is on 13×11×2. The DFT code's search for lower electronic states ran on each final structure, on the coarser mesh, and included magnetic ones. PBEsol, RPBE and LDA repeated the highest points and the end as single points on r²SCAN's structures, at 360, 360 and 360 eV. The structures were scaled by 0.998 for PBEsol, 1.013 for RPBE and 0.990 for LDA, which brings the pure host to that functional's own volume. There is no spin–orbit coupling, and no vibration or temperature. Neighbours are listed out to 3.15 Å, or to 1.22 times the nearest one's distance if that is more.", "known_errors": "The energy of slip hasn't been checked against measurements. Cells half as long again moved six curves' tops by 0.3% on average. A search on a wider grid, with about four times the points, found no lower unbroken path for any of 20 curves drawn at random.", "geometry_r2SCAN": {"vector_in_the_printed_cells_ang": [0.0, -2.584, 0.0], "its_length_ang": 2.584, "gap_between_the_atomic_planes_ang": 1.218}, "straight_path": {"highest_energy_mJ_per_m2": {"r2SCAN": 1309, "PBEsol": 1264, "RPBE": 1140, "LDA": 1303}, "agreement": "The methods agree on the sign. They span 169, or 13% of their mean size.", "its_share_of_the_vector": 0.56, "steepest_slope_r2SCAN_GPa": 17.68, "curve_r2SCAN": {"share_of_the_vector": [0.1, 0.2, 0.3, 0.4, 0.5, 0.56, 0.6, 0.7, 0.8, 0.9, 1.0], "energy_mJ_per_m2": [160, 570, 971, 1187, 1290, 1309, 1300, 1223, 1120, 1045, 1008], "restoring_stress_GPa": [12.15, 17.68, 12.1, 5.96, 2.09, -0.3, -1.8, -3.8, -3.52, -1.99, -0.7], "expansion_along_the_normal_ang": [0.01, 0.07, 0.16, 0.24, 0.26, 0.26, 0.26, 0.26, 0.24, 0.22, 0.18], "shortest_distance_across_the_plane_ang": ["Ru–Al 2.53", "Ru–Al 2.52", "Ru–Al 2.54", "Al–Ru 2.57", "Al–Ru 2.60", "Ru–Ru 2.61", "Ru–Ru 2.60", "Ru–Ru 2.59", "Ru–Ru 2.59", "Ru–Ru 2.60", "Ru–Ru 2.62"]}, "at_the_highest_point_r2SCAN": {"on_the_coarser_mesh_mJ_per_m2": 1314, "nearest_inequivalent_atoms": [{"element": "Al", "height_ang": -1.89, "neighbours_ang": "2 Ru at 2.559, 1 Ru at 2.567, 2 Ru at 2.584, 2 Ru at 2.645, 1 Al at 2.797, 2 Al at 2.965, 3 Al at 2.980", "bader_charge_e": 2.03}, {"element": "Ru", "height_ang": -1.88, "neighbours_ang": "2 Al at 2.557, 4 Al at 2.585, 1 Al at 2.591, 1 Ru at 2.615, 2 Ru at 2.967, 1 Ru at 2.979, 2 Ru at 3.031", "bader_charge_e": -1.89}, {"element": "Al", "height_ang": -0.72, "neighbours_ang": "1 Ru at 2.490, 2 Ru at 2.557, 2 Ru at 2.589, 2 Ru at 2.621, 1 Al at 2.797, 1 Al at 2.940, 2 Al at 2.965", "bader_charge_e": 1.94}, {"element": "Ru", "height_ang": -0.55, "neighbours_ang": "2 Al at 2.589, 1 Ru at 2.615, 2 Al at 2.621, 2 Al at 2.645, 1 Al at 2.695, 2 Ru at 3.031, 1 Ru at 3.042", "bader_charge_e": -1.86}, {"element": "Ru", "height_ang": 0.72, "neighbours_ang": "2 Al at 2.589, 1 Ru at 2.615, 2 Al at 2.621, 2 Al at 2.645, 1 Al at 2.695, 2 Ru at 3.031, 1 Ru at 3.042", "bader_charge_e": -1.86}, {"element": "Al", "height_ang": 0.89, "neighbours_ang": "1 Ru at 2.490, 2 Ru at 2.557, 2 Ru at 2.589, 2 Ru at 2.621, 1 Al at 2.797, 1 Al at 2.940, 2 Al at 2.965", "bader_charge_e": 1.94}], "cell_ang": [[4.219, 0.0, 0.0], [0.0, 5.167, 0.0], [0.0, -1.447, 22.187]], "atoms_ang": ["Ru 2.109 3.445 0.551", "Al 2.109 0.861 0.551", "Ru 0.000 1.722 1.766", "Al 0.000 4.306 1.768", "Ru 2.109 0.000 2.986", "Al 2.109 2.584 2.987", "Ru 0.000 3.445 4.202", "Al 0.000 0.861 4.204", "Ru 2.109 1.722 5.420", "Al 2.109 4.306 5.430", "Ru 0.000 0.000 6.639", "Al 0.000 2.584 6.626", "Ru 2.109 3.445 7.893", "Al 2.109 0.861 7.846", "Ru 0.000 1.722 9.070", "Al 0.000 4.306 9.057", "Ru 2.109 0.000 10.401", "Al 2.109 2.584 10.230", "Ru 0.000 1.998 11.670", "Al 0.000 -0.586 11.841", "Ru 2.109 0.276 13.001", "Al 2.109 2.859 13.013", "Ru 0.000 3.720 14.177", "Al 0.000 1.137 14.224", "Ru 2.109 1.998 15.431", "Al 2.109 -0.586 15.445", "Ru 0.000 0.276 16.651", "Al 0.000 2.859 16.641", "Ru 2.109 3.720 17.869", "Al 2.109 1.137 17.867", "Ru 0.000 1.998 19.085", "Al 0.000 -0.586 19.083", "Ru 2.109 0.276 20.305", "Al 2.109 2.859 20.303", "Ru 0.000 3.720 21.520", "Al 0.000 1.137 21.519"]}}, "energy_at_the_straight_path's_end_mJ_per_m2": {"r2SCAN": 1008, "PBEsol": 1007, "RPBE": 945, "LDA": 1058}, "perfect_crystal_r2SCAN": {"space_group": "Pm-3m (221)", "unstrained_cell_to_which_the_indices_refer": {"a_ang": 2.983, "b_ang": 2.983, "c_ang": 2.983, "alpha": 90.0, "beta": 90.0, "gamma": 90.0}, "bulk_modulus_at_fixed_shape_and_sites_GPa": 220, "atoms": [{"element": "Ru", "neighbours_ang": "8 Al at 2.584, 6 Ru at 2.983", "bader_charge_e": -2.12}, {"element": "Al", "neighbours_ang": "8 Ru at 2.584, 6 Al at 2.983", "bader_charge_e": 2.12}]}, "run_times": ["r²SCAN relaxation of the perfect crystal, in the DFT code (2 atoms): 15 s on 8 vCPUs (AMD EPYC).", "a search of paths of slip on the learned potential PET-MAD (22 atoms): 43 s on 16 vCPUs (AMD EPYC).", "r²SCAN single points of the perfect crystal, in the DFT code (36 atoms): 147 s on 8 vCPUs (AMD EPYC).", "r²SCAN relaxations and single points along a slip, in the DFT code, 12 runs (36 atoms): 110 to 278 s each on 16 vCPUs (AMD EPYC).", "PBEsol search for the perfect crystal's volume, in the DFT code (2 atoms): 6 s on 8 vCPUs (AMD EPYC).", "PBEsol single points on r²SCAN's structures, in the DFT code (36 atoms): 174 s on 16 vCPUs (AMD EPYC).", "RPBE search for the perfect crystal's volume, in the DFT code (2 atoms): 9 s on 8 vCPUs (AMD EPYC).", "RPBE single points on r²SCAN's structures, in the DFT code (36 atoms): 200 s on 16 vCPUs (AMD EPYC).", "LDA search for the perfect crystal's volume, in the DFT code (2 atoms): 6 s on 8 vCPUs (AMD EPYC).", "LDA single points on r²SCAN's structures, in the DFT code (36 atoms): 179 s on 16 vCPUs (AMD EPYC)."]}